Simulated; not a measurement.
{"series": "The size of Pt on a site of Ga in crystals with a gap, at the charge -1", "what_changes": "the host", "about": "These values are gathered from the members' own records, and the series may have further members that aren't given here. A pair of members is compared in the methods that have both. The methods disagree on it if two put it in opposite orders, each by more than any stated margin, and it's otherwise too close to tell if one is within that margin. Signs are counted likewise. A percentage is null where the mean size is within the margin. Agreement between methods doesn't show that they're right.", "quantities": [{"quantity": "the relaxation volume with the Fermi level tied to the valence band's edge, in Å³", "methods_and_checks": ["Plane-wave PAW DFT, from supercells' stresses, with each method on its own lattice. Against measurements, and as a share of their mean size, HSE06 missed the volumes of 12 dopants in Si, Ge, GaAs and diamond by 20% on average, the pressure shifts of 16 levels in Si, Ge, GaAs and InP by 19%, and the traceless dipoles of 6 defects in Si and diamond by 26%, with every clear sign right. Most of those levels' shifts are largely the band's own. No other host was checked, and so no oxide or nitride."], "members": [{"member": "In0.5Ga0.5As ordered in (001) planes", "HSE06": -3.6, "DD-r²SCAN": -2.9, "r²SCAN": -2.6}, {"member": "crystalline InGaZnO4 with Ga and Zn ordered", "HSE06": 7.7, "DD-r²SCAN": 7.5, "r²SCAN": 7.2}, {"member": "wurtzite GaN", "HSE06": 6.5, "DD-r²SCAN": 6.7, "r²SCAN": 6.5}, {"member": "zinc-blende GaAs", "HSE06": -0.6, "DD-r²SCAN": -0.2, "r²SCAN": 0.0}, {"member": "zinc-blende GaP", "HSE06": -3.4, "DD-r²SCAN": -3.0, "r²SCAN": -2.9}, {"member": "β-Ga2O3", "HSE06": 9.3, "DD-r²SCAN": 9.2, "r²SCAN": 9.6}], "agreement": {"margin": 0.7, "all methods": {"on_each_member's_sign": {"agree": 5, "disagree": 0, "too_close_to_tell": 1}, "on_each_pair's_order": {"agree": 13, "disagree": 0, "too_close_to_tell": 2}}, "DD-r²SCAN against HSE06": {"on_each_member's_sign": {"agree": 5, "disagree": 0, "too_close_to_tell": 1}, "on_each_pair's_order": {"agree": 14, "disagree": 0, "too_close_to_tell": 1}, "mean_difference": 0.233, "mean_absolute_difference_as_percent_of_the_mean_size": 6.4, "mean_absolute_difference_in_changes_between_members_as_percent_of_their_mean_size": 5.9}, "r²SCAN against HSE06": {"on_each_member's_sign": {"agree": 5, "disagree": 0, "too_close_to_tell": 1}, "on_each_pair's_order": {"agree": 13, "disagree": 0, "too_close_to_tell": 2}, "mean_difference": 0.317, "mean_absolute_difference_as_percent_of_the_mean_size": 9.3, "mean_absolute_difference_in_changes_between_members_as_percent_of_their_mean_size": 9.1}}}]}